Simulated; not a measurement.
{"title": "Cd dissolved in Ta₂AlC", "series": ["Cd in conducting carbides, between the sites", "Cd in conducting carbides, on a metal's site", "Cd in conducting carbides, on a non-metal's site", "Guests in Ta₂AlC, between the sites", "Guests in Ta₂AlC, on the Al site", "Guests in Ta₂AlC, on the C site", "Guests in Ta₂AlC, on the Ta site"], "method": "Plane-wave PAW DFT in our DFT code, in a neutral periodic cell of the ideal crystal, of fixed size, at 0 K, with no zero-point energy or spin–orbit coupling. The learned potential PET-OMat-S 1.0 proposed starting structures, and gives none of the values. r²SCAN relaxed them with quicker settings: a 2×2×2 k-mesh, a smearing of 0.2 eV, coarser grids, larger cores for a host's late metals, and plane waves that fade out around 390 eV. r²SCAN's energies are single points at those structures, on a 6×6×5 mesh (interpolated from a coarser one) with that cutoff at 390 eV and a search for lower electronic and magnetic states, and are extrapolated from a smearing of 0.1 eV to none. PBEsol, RPBE and optB86b-vdW gave single points on the coarse mesh, with spin only where r²SCAN has moments and with those structures stretched to each one's own lattice, and take r²SCAN's correction for the mesh. Tantalum has 13 valence electrons.", "definitions": "A solution energy is that of putting one guest atom in the crystal, and is positive where that costs energy. The guest comes from hexagonal close-packed Cd. A removed host atom joins its own pure element (body-centred cubic Ta; face-centred cubic Al; diamond), so energies for different sites aren't for one equilibrium. A relaxation volume is by how much the defect would swell the crystal at a fixed shape (which the bulk modulus also assumes), from the cell's pressure. The strain energy is roughly what that swelling would take off the solution energy, and hasn't been taken off.", "known_errors": "These solution energies haven't been checked against measurements. In tests, a final mesh 1.6 times as dense moved 9 solution energies by 0.03 eV on average (0.9% of their size, and 0.06 eV at most). Cells of twice the size moved 15 solution energies by 0.05 eV on average (1.4% of their size, and 0.19 eV at most). VASP in our DFT code's place moved 9 solution energies by 0.01 eV on average (0.3% of their size, and 0.03 eV at most).", "host": {"name": "Ta₂AlC", "structure": "layered MAX phase", "space_group": "P6_3/mmc (194)", "r²SCAN lattice constants, Å": [3.076, 3.076, 13.93], "r²SCAN bulk modulus, GPa": 205, "supercell": "128 sites, at least 12.3 Å from their images", "formation energy, eV per atom": {"r²SCAN": -0.62, "PBEsol": -0.58, "RPBE": -0.56, "optB86b-vdW": -0.57}}, "sites": {"on the Ta site": {"solution energy, eV": {"against pure Ta": {"r²SCAN": 3.36, "PBEsol": 3.41, "RPBE": 3.32, "optB86b-vdW": 3.32}}, "agreement": "r²SCAN, PBEsol, RPBE and optB86b-vdW put it from 3.32 to 3.41 eV, a spread of 3% of r²SCAN's value.", "in r²SCAN": {"guest's nearest atoms' distances, Å": {"C": [2.56, 2.56, 2.57], "Al": [2.65, 2.65, 2.65], "Ta": [3.1, 3.1, 3.1, 3.1, 3.11, 3.11]}, "guest's moment, μB": 0.0, "relaxation volume, Å³": 5.1, "those distances in the perfect crystal, Å": {"C": [2.18, 2.18, 2.18]}, "guest's distance from the site, Å": 0.52, "largest move of a host atom, Å": 0.21, "strain energy of the fixed cell, eV": 0.01, "atoms around the guest (x y z from it, Å)": "C 1.57 0.91 -1.81; C -1.57 0.91 -1.81; C 0.00 -1.82 -1.82; Al 1.70 -0.98 1.78; Al -1.70 -0.98 1.78; Al 0.00 1.97 1.78; Ta 1.54 2.63 -0.55; Ta -1.54 2.63 -0.55; Ta -3.05 0.02 -0.55; Ta 3.05 0.02 -0.55; Ta -1.51 -2.66 -0.56; Ta 1.51 -2.66 -0.56; Ta -1.52 -0.87 -3.03; Ta 1.52 -0.87 -3.03; Ta 0.00 1.76 -3.02"}}, "on the Al site": {"solution energy, eV": {"against pure Al": {"r²SCAN": 1.11, "PBEsol": 0.96, "RPBE": 1.1, "optB86b-vdW": 1.02}}, "agreement": "r²SCAN, PBEsol, RPBE and optB86b-vdW put it from 0.96 to 1.11 eV, a spread of 14% of r²SCAN's value.", "in r²SCAN": {"guest's nearest atoms' distances, Å": {"Ta": [2.89, 2.89, 2.89, 2.89, 2.9, 2.9], "Al": [3.07, 3.07, 3.07, 3.07, 3.08, 3.08]}, "guest's moment, μB": 0.0, "relaxation volume, Å³": 4.8, "those distances in the perfect crystal, Å": {"Ta": [2.85, 2.85, 2.85, 2.85, 2.85, 2.85], "Al": [3.08, 3.08, 3.08, 3.08, 3.08, 3.08]}, "guest's distance from the site, Å": 0.0, "largest move of a host atom, Å": 0.05, "strain energy of the fixed cell, eV": 0.01, "atoms around the guest (x y z from it, Å)": "Ta -1.56 0.89 -2.27; Ta 1.56 0.89 2.27; Ta 1.56 0.89 -2.27; Ta -1.56 0.89 2.27; Ta 0.00 -1.81 -2.26; Ta 0.00 -1.81 2.26; Al -1.55 2.65 0.00; Al -3.07 0.01 0.00; Al 1.55 2.65 0.00; Al 3.07 0.01 0.00; Al 1.52 -2.68 0.00; Al -1.52 -2.68 0.00"}}, "on the C site": {"solution energy, eV": {"against pure C": {"r²SCAN": 9.6, "PBEsol": 9.21, "RPBE": 9.24, "optB86b-vdW": 9.1}}, "agreement": "r²SCAN, PBEsol, RPBE and optB86b-vdW put it from 9.10 to 9.60 eV, a spread of 5% of r²SCAN's value.", "in r²SCAN": {"guest's nearest atoms' distances, Å": {"Ta": [2.48, 2.48, 2.48, 2.48, 2.48, 2.48], "C": [3.09, 3.09, 3.09, 3.09, 3.09, 3.09]}, "guest's moment, μB": 0.0, "relaxation volume, Å³": 21.8, "those distances in the perfect crystal, Å": {"Ta": [2.18, 2.18, 2.18, 2.18, 2.18, 2.18]}, "guest's distance from the site, Å": 0.0, "largest move of a host atom, Å": 0.31, "strain energy of the fixed cell, eV": 0.17, "atoms around the guest (x y z from it, Å)": "Ta 0.00 2.01 1.45; Ta 0.00 -2.01 -1.45; Ta 1.75 -1.02 1.44; Ta -1.75 -1.02 1.44; Ta 1.75 1.02 -1.44; Ta -1.75 1.02 -1.44; C 1.55 -2.68 0.00; C 3.09 0.00 0.00; C -1.55 -2.68 0.00; C -3.09 0.00 0.00; C -1.55 2.68 0.00; C 1.55 2.68 0.00"}}, "added, as an interstitial": {"solution energy, eV": {"r²SCAN": 3.18, "PBEsol": 3.02, "RPBE": 3.18, "optB86b-vdW": 3.02}, "agreement": "r²SCAN, PBEsol, RPBE and optB86b-vdW put it from 3.02 to 3.18 eV, a spread of 5% of r²SCAN's value.", "in r²SCAN": {"form": "The guest is on a site of Al, 0.06 Å from its centre. Empty or shared site: Al (3.0 Å from the guest). An atom of Al (3.2 Å from the guest) lies off the sites, 2.41 Å from an atom of Al. An atom of Al (4.2 Å from the guest) lies off the sites, 2.4 Å from an atom of Al.", "guest's nearest atoms' distances, Å": {"Ta": [2.88, 2.88, 2.88, 2.88, 2.94, 2.94], "Al": [3.02, 3.03, 3.07, 3.15, 3.15, 3.16]}, "guest's moment, μB": 0.0, "relaxation volume, Å³": 16.7, "atoms around the guest (x y z from it, Å)": "Ta -1.54 -0.80 -2.29; Ta -1.54 -0.80 2.29; Ta 1.57 -0.83 2.27; Ta 1.57 -0.83 -2.27; Ta 0.00 1.86 2.28; Ta 0.00 1.86 -2.28; Al 1.57 -2.58 0.00; Al 1.46 2.66 0.00; Al 3.07 0.04 0.00; Al -1.48 2.78 0.00; Al -2.57 -1.83 0.00; Al -3.12 0.52 0.00", "strain energy of the fixed cell, eV": 0.1}}}, "run_times": ["r²SCAN relaxation of the perfect supercell, in our DFT code (128 atoms): 80 s on 16 vCPUs (AMD EPYC).", "r²SCAN single points at the full cutoff, on the fine mesh with a search for lower electronic states, and on the coarse mesh, in our DFT code (128 atoms): 468 s on 32 vCPUs (AMD EPYC).", "single points in PBEsol, RPBE, optB86b-vdW, in our DFT code (128 atoms): 204 s on 8 vCPUs (AMD EPYC).", "relaxations of a reference crystal or molecule in each functional, in our DFT code, 10 runs (1 to 8 atoms): 4 to 43 s each on 8 vCPUs (AMD EPYC, AMD EPYC 9755, Intel Xeon, Intel Xeon 6975P-C).", "a search for single sites' forms with the learned potential PET-OMat-S 1.0, which only proposes structures, 3 runs (128 atoms): 50 to 58 s each on 4 vCPUs (Intel Xeon).", "r²SCAN relaxations of one site, in our DFT code, 3 runs (128 atoms): 94 to 143 s each on 8 vCPUs (AMD EPYC 9755).", "r²SCAN single points at the full cutoff, on the fine mesh with a search for lower electronic states, and on the coarse mesh, in our DFT code, 11 runs (128 to 129 atoms): 31 to 49 s each on one H100.", "single points in PBEsol, RPBE, optB86b-vdW, in our DFT code, 4 runs (128 to 129 atoms): 12 to 42 s each on one H100.", "a search for forms and paths with the learned potential PET-OMat-S 1.0, which only proposes structures, 2 runs (129 atoms): 1,775 to 2,120 s each on 8 vCPUs (AMD EPYC, Intel Xeon).", "a stretch of the search for the lowest path, which is many r²SCAN relaxations and elastic bands, in our DFT code (129 atoms): 1,273 s on one H100."]}